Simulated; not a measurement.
{"series": "The 180° wall on (10-10), the zigzag inversion boundary IDB*, in AlN with about 42% of its Al replaced, in arrangement 2", "what_changes": "the guests", "about": "These values are gathered from the members' own records, and the series may have further members that aren't given here. A pair of members is compared in the methods that have both. The methods disagree on it if two put it in opposite orders, each by more than any stated margin, and it's otherwise too close to tell if one is within that margin. Signs are counted likewise. A percentage is null where the mean size is within the margin. Agreement between methods doesn't show that they're right.", "quantities": [{"quantity": "the wall's energy, in mJ/m²", "methods_and_checks": ["Plane-wave PAW DFT at 0 K in the DFT code. The structures are r²SCAN+rVV10's, and the other methods are single points on those, scaled to their own lattices. No directly measured wall energy was found to check these against."], "members": [{"member": "Ga", "r²SCAN+rVV10": 296.0, "r²SCAN": 281.0, "PBEsol": 284.0, "LDA": 303.0, "HSE06": 280.0}, {"member": "Sc", "r²SCAN+rVV10": 111.0, "r²SCAN": 107.0, "PBEsol": 109.0, "LDA": 114.0, "HSE06": 104.0}, {"member": "Y", "r²SCAN+rVV10": 30.0, "r²SCAN": 27.0, "PBEsol": 35.0, "LDA": 36.0, "HSE06": 25.0}], "agreement": {"margin": 10.0, "all methods": {"on_each_member's_sign": {"agree": 3, "disagree": 0}, "on_each_pair's_order": {"agree": 3, "disagree": 0}}, "r²SCAN against r²SCAN+rVV10": {"on_each_member's_sign": {"agree": 3, "disagree": 0}, "on_each_pair's_order": {"agree": 3, "disagree": 0}, "mean_difference": -7.33, "mean_absolute_difference_as_percent_of_the_mean_size": 5.0, "mean_absolute_difference_in_changes_between_members_as_percent_of_their_mean_size": 4.5}, "PBEsol against r²SCAN+rVV10": {"on_each_member's_sign": {"agree": 3, "disagree": 0}, "on_each_pair's_order": {"agree": 3, "disagree": 0}, "mean_difference": -3.0, "mean_absolute_difference_as_percent_of_the_mean_size": 4.3, "mean_absolute_difference_in_changes_between_members_as_percent_of_their_mean_size": 6.4}, "LDA against r²SCAN+rVV10": {"on_each_member's_sign": {"agree": 3, "disagree": 0}, "on_each_pair's_order": {"agree": 3, "disagree": 0}, "mean_difference": 5.33, "mean_absolute_difference_as_percent_of_the_mean_size": 3.7, "mean_absolute_difference_in_changes_between_members_as_percent_of_their_mean_size": 1.5}, "HSE06 against r²SCAN+rVV10": {"on_each_member's_sign": {"agree": 3, "disagree": 0}, "on_each_pair's_order": {"agree": 3, "disagree": 0}, "mean_difference": -9.33, "mean_absolute_difference_as_percent_of_the_mean_size": 6.4, "mean_absolute_difference_in_changes_between_members_as_percent_of_their_mean_size": 4.1}}}, {"quantity": "the mean barrier to one step of the wall, in mJ/m²", "methods_and_checks": ["Plane-wave PAW DFT at 0 K in the DFT code. The structures are r²SCAN+rVV10's, and the other methods are single points on those, scaled to their own lattices. These barriers are for a periodic cell, and none has been checked against a measurement. In AlN eight defects' effects on one changed by 100% of their mean size, on average, in a cell of twice the area. The wall was held flat, so that all the rows of atoms in one plane reverse together. A wall that moves row by row meets lower barriers."], "members": [{"member": "Ga", "r²SCAN+rVV10": 597.0, "r²SCAN": 595.0, "PBEsol": 551.0, "LDA": 579.0, "HSE06": 593.0}, {"member": "Sc", "r²SCAN+rVV10": 280.0, "r²SCAN": 281.0, "PBEsol": 243.0, "LDA": 254.0, "HSE06": 274.0}, {"member": "Y", "r²SCAN+rVV10": 335.0, "r²SCAN": 334.0, "PBEsol": 292.0, "LDA": 308.0, "HSE06": 326.0}], "agreement": {"margin": 10.0, "all methods": {"on_each_member's_sign": {"agree": 3, "disagree": 0}, "on_each_pair's_order": {"agree": 3, "disagree": 0}}, "r²SCAN against r²SCAN+rVV10": {"on_each_member's_sign": {"agree": 3, "disagree": 0}, "on_each_pair's_order": {"agree": 3, "disagree": 0}, "mean_difference": -0.667, "mean_absolute_difference_as_percent_of_the_mean_size": 0.3, "mean_absolute_difference_in_changes_between_members_as_percent_of_their_mean_size": 0.9}, "PBEsol against r²SCAN+rVV10": {"on_each_member's_sign": {"agree": 3, "disagree": 0}, "on_each_pair's_order": {"agree": 3, "disagree": 0}, "mean_difference": -42.0, "mean_absolute_difference_as_percent_of_the_mean_size": 10.4, "mean_absolute_difference_in_changes_between_members_as_percent_of_their_mean_size": 2.8}, "LDA against r²SCAN+rVV10": {"on_each_member's_sign": {"agree": 3, "disagree": 0}, "on_each_pair's_order": {"agree": 3, "disagree": 0}, "mean_difference": -23.7, "mean_absolute_difference_as_percent_of_the_mean_size": 5.9, "mean_absolute_difference_in_changes_between_members_as_percent_of_their_mean_size": 2.8}, "HSE06 against r²SCAN+rVV10": {"on_each_member's_sign": {"agree": 3, "disagree": 0}, "on_each_pair's_order": {"agree": 3, "disagree": 0}, "mean_difference": -6.33, "mean_absolute_difference_as_percent_of_the_mean_size": 1.6, "mean_absolute_difference_in_changes_between_members_as_percent_of_their_mean_size": 1.6}}}]}